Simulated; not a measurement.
{"subject": "Diffusion of O along the coincidence interface of Cu(111) with O-terminated α-quartz SiO2(0001)", "series": ["Solutes and the host's own atoms diffusing along the coincidence interface of Cu(111) with O-terminated α-quartz SiO2(0001), in which the moving element changes", "Diffusion of O along interfaces of Cu (fcc), in which the liner or cap changes"], "method": "Plane-wave PAW r²SCAN, at a cutoff of 540 eV, with no spin–orbit coupling, zero-point energy, tunnelling or entropy. The periodic cell has 138 sites and one defect, 8.8 Å from its images. Its size is fixed, as are the atoms at its second interface, 14.3 Å away through the Cu and 10.8 Å on the other side. The perfect crystal's cell has 108 sites, and meshes that are about as dense. A learned potential proposed the defect's forms and the hops between them, some of several atoms at once, from 4.5 Å into the Cu, where heights are negative, to 1.0 Å beyond the interface. The guest wasn't tried on the sites of the SiO2 or inside that, where it may lie lower. An optimiser of ours then relaxed on r²SCAN's forces the forms that might be lowest, and the forms and saddles of the lowest routes, aiming at 0.03 eV/Å, on 6 k-points and with a Gaussian smearing of 0.25 eV. Those runs had no spin. Hops in which atoms pass from site to site in a ring round the cell were left out. Each relaxed hop was traced from end to end, in steps that move no atom by more than about 1 Å, so a short one may have no points but its ends and its top. No frequencies were calculated. Each energy is a single point on 36 k-points, with a search for lower electronic states, extrapolated from a smearing of 0.15 eV. There the program solves a few k-points and interpolates to the rest, and the search's trials take a coarser mesh. The other methods are such single points on r²SCAN's deciding structures, on 36 k-points, scaled to their own volume of Cu: PBEsol (510 eV, lengths × 0.9964) and RPBE (510 eV, lengths × 1.0269). Lengths, charges and moments are r²SCAN's. A route is a chain of hops that carries O on without end, at least partly along the named direction, and its migration barrier is its highest point over that defect's lowest form. Each activation energy counts from the lowest state in its own cell, so where the interface binds the mover it can have a higher one than the crystal and still carry more. An activation energy adds the cost of forming that defect from the lowest state of O in the same cell, with the host's atoms taken from or given to the perfect crystal. O was made to travel only as an interstitial.", "known_errors": "In random cases without a gap, a second search, twice as hard and on another potential, changed the easiest direction's value by 0.03 eV on average (2% of the mean value), and by over 0.1 eV in 4 of 32, and the other direction's by 0.02 eV on average (1% of the mean value), and by over 0.1 eV in 3 of 32. In tests, mostly of metals' grain boundaries, a new search in a cell of about twice the area changed the easiest direction's value by 0.15 eV on average (8% of the mean value), and by over 0.1 eV in 7 of 12, and the other direction's by 0.13 eV on average (6% of the mean value), and by over 0.1 eV in 3 of 11. One ordered boundary or interface at 0 K isn't a real one, which is more disordered and has many routes.", "lab_check": "This sort missed its lab check, of activation energies along wires' interfaces. Differences between liners or caps were off by 0.39 eV, or 128% of their measured size. Real liners and caps are often amorphous, and ours are crystals.", "clean_interface": {"method": "r²SCAN", "surface_cells_of_wire_and_partner": [4, 1], "angle_between_their_shortest_lattice_vectors_deg": 0.0, "wire_strain_percent": 0, "partner_principal_strains_percent": [2.8, 2.8], "wire_thickness_A": 14.3, "partner_thickness_A": 10.9, "wire_atoms_in_a_full_layer": 12, "wire_atoms_added_at_the_interface": 3, "wires_outer_layers": [{"atoms": 3, "spacing_from_the_partners_first_layer_A": 0.12}, {"atoms": 12, "spacing_from_the_partners_first_layer_A": 2.1}], "pairs_across_the_interface": {"Cu-O": {"shortest_A": 1.81, "within_2.38_A": {"pairs_per_nm2": 18.1, "mean_A": 1.93}}, "Cu-Si": {"shortest_A": 2.73, "within_2.92_A": {"pairs_per_nm2": 9.0, "mean_A": 2.76}}}, "work_of_separation_J_m2": 4.25, "parted_face": "The faces keep the interface's own arrangement or number of atoms, so they aren't both perfect.", "work_of_adhesion_against_a_perfect_face_J_m2": 3.77, "work_of_parting_one_layer_within_the_wire_J_m2": 3.17, "bonds_that_the_partners_bare_face_formed_A": {"O-O": [1.61, 1.61, 1.61]}, "found_by": "learned potentials' searches over translations and the number of the wire's atoms, with the lowest forms relaxed in r²SCAN. The orientation and termination were chosen, and the interface was kept sharp."}, "doubts": ["Some of these results are doubtful; see the notes after them."], "in_the_perfect_crystal": [{"defect": "O on a site", "searched": {"PET-MAD": {"starts": 5, "forms": 1}, "r²SCAN": {"forms": 1}}, "forms": [{"form": "A", "O": {"neighbours_A": {"Cu": [2.0, 2.0, 2.0, 2.0]}, "next_atom_beyond_those_A": 2.66, "Voronoi_volume_A3": 10.8, "from_the_nearest_Cu_site_A": 0.98, "Bader_charge_e": -1.06}, "over_the_lowest_form_eV": {"r²SCAN": 0.0}}], "lowest_form_over_the_lowest_state_of_O_here_eV": {"r²SCAN": 0.28, "PBEsol": 0.25, "RPBE": 0.21}}, {"defect": "O as an interstitial", "searched": {"PET-MAD": {"starts": 23, "forms": 2, "paths": 8}, "r²SCAN": {"forms": 2, "paths": 1}}, "forms": [{"form": "A", "O": {"neighbours_A": {"Cu": [1.96, 1.96, 1.96, 1.97, 1.97, 1.97]}, "next_atom_beyond_those_A": 3.13, "Voronoi_volume_A3": 7.6, "Bader_charge_e": -1.17}, "over_the_lowest_form_eV": {"r²SCAN": 0.0}}, {"form": "B", "O": {"neighbours_A": {"Cu": [1.85, 1.85, 1.85, 1.85]}, "next_atom_beyond_those_A": 2.99, "Voronoi_volume_A3": 9.1, "Bader_charge_e": -1.09}, "over_the_lowest_form_eV": {"r²SCAN": 0.46}}], "lowest_form_over_the_lowest_state_of_O_here_eV": {"r²SCAN": 0.0, "PBEsol": 0.0, "RPBE": 0.0}, "main_hops": [{"hop": 1, "between_forms": ["A", "B"], "atoms_that_move_A": [["O", 1.54]], "O_at_the_top": {"neighbours_A": {"Cu": [1.84, 1.84, 1.85, 2.1]}, "next_atom_beyond_those_A": 2.49, "Voronoi_volume_A3": 8.6, "Bader_charge_e": -1.1}, "top_over_its_two_ends_eV": {"r²SCAN": [0.59, 0.14]}, "top_over_the_lowest_form_eV": {"r²SCAN": 0.59}}], "lowest_route_in_any_direction": {"hops_in_a_repeat": 2, "repeat_A": 2.53, "highest_hop": 1, "migration_barrier_eV": {"r²SCAN": 0.59, "PBEsol": 0.57, "RPBE": 0.47}}}], "at_the_interface": [{"defect": "O on a site", "searched": {"PET-MAD": {"starts": 25, "forms": 13}, "r²SCAN": {"forms": 4}}, "forms": [{"form": "A", "O": {"height_A": -1.34, "neighbours_A": {"Cu": [1.86, 1.93, 1.97, 2.17, 2.36]}, "next_atom_beyond_those_A": 2.67, "Voronoi_volume_A3": 10.0, "from_the_nearest_Cu_site_A": 0.85, "Bader_charge_e": -1.1}, "host_atoms_well_off_their_sites": 1, "over_the_lowest_form_eV": {"r²SCAN": 0.0}}, {"form": "B", "O": {"height_A": -1.22, "neighbours_A": {"Cu": [1.85, 1.89, 1.94, 2.07]}, "next_atom_beyond_those_A": 2.7, "Voronoi_volume_A3": 10.4, "from_the_nearest_Cu_site_A": 0.98, "Bader_charge_e": -1.1}, "host_atoms_well_off_their_sites": 1, "over_the_lowest_form_eV": {"r²SCAN": 0.04}}, {"form": "C", "O": {"height_A": -1.26, "neighbours_A": {"Cu": [1.85, 1.9, 1.91, 2.05]}, "next_atom_beyond_those_A": 2.62, "Voronoi_volume_A3": 10.2, "from_the_nearest_Cu_site_A": 0.96, "Bader_charge_e": -1.11}, "host_atoms_well_off_their_sites": 1, "over_the_lowest_form_eV": {"r²SCAN": 0.09}}], "lowest_form_over_the_lowest_state_of_O_here_eV": {"r²SCAN": 0.07, "PBEsol": 0.06, "RPBE": 0.13}}, {"defect": "O as an interstitial", "searched": {"PET-MAD": {"starts": 138, "forms": 25, "paths": 235}, "r²SCAN": {"forms": 7, "paths": 7, "further_tops_looked_at": 19}}, "forms": [{"form": "A", "O": {"height_A": -0.23, "neighbours_A": {"Cu": [1.85, 1.85, 1.94]}, "next_atom_beyond_those_A": 2.69, "Voronoi_volume_A3": 11.8, "Bader_charge_e": -1.03}, "over_the_lowest_form_eV": {"r²SCAN": 0.0}}, {"form": "B", "O": {"height_A": -1.61, "neighbours_A": {"Cu": [1.84, 1.95, 1.96, 2.14, 2.19]}, "next_atom_beyond_those_A": 2.72, "Voronoi_volume_A3": 9.5, "Bader_charge_e": -1.11}, "atoms_between_sites": ["Cu", "O", "O"], "host_atoms_well_off_their_sites": 2, "over_the_lowest_form_eV": {"r²SCAN": 0.47}}, {"form": "C", "O": {"height_A": -1.39, "neighbours_A": {"Cu": [1.84, 1.89, 1.9, 2.04]}, "next_atom_beyond_those_A": 2.73, "Voronoi_volume_A3": 10.4, "Bader_charge_e": -1.11}, "atoms_between_sites": ["Cu", "O", "O", "O", "O"], "host_atoms_well_off_their_sites": 4, "over_the_lowest_form_eV": {"r²SCAN": 0.54}}, {"form": "D", "O": {"height_A": -1.48, "neighbours_A": {"Cu": [1.87, 1.96, 2.03, 2.2, 2.3]}, "next_atom_beyond_those_A": 2.64, "Voronoi_volume_A3": 9.8, "Bader_charge_e": -1.08}, "atoms_between_sites": ["Cu", "O", "O", "O", "O"], "host_atoms_well_off_their_sites": 2, "over_the_lowest_form_eV": {"r²SCAN": 0.68}}, {"form": "E", "O": {"height_A": -1.68, "neighbours_A": {"Cu": [1.92, 1.96, 2.06, 2.09, 2.16]}, "next_atom_beyond_those_A": 2.49, "Voronoi_volume_A3": 9.4, "Bader_charge_e": -1.1}, "atoms_between_sites": ["Cu", "O"], "host_atoms_well_off_their_sites": 1, "over_the_lowest_form_eV": {"r²SCAN": 0.92}}], "lowest_form_over_the_lowest_state_of_O_here_eV": {"r²SCAN": 0.0, "PBEsol": 0.0, "RPBE": 0.0}, "main_hops": [{"hop": 1, "between_forms": ["A", "B"], "atoms_that_move_A": [["O", 1.63], ["Cu", 0.88]], "O_at_the_top": {"height_A": -0.93, "neighbours_A": {"Cu": [1.82, 1.85, 1.85]}, "next_atom_beyond_those_A": 2.74, "Voronoi_volume_A3": 11.8, "Bader_charge_e": -1.09}, "top_over_its_two_ends_eV": {"r²SCAN": [0.68, 0.21]}, "top_over_the_lowest_form_eV": {"r²SCAN": 0.68}}, {"hop": 2, "between_forms": ["C", "D"], "atoms_that_move_A": [["O", 0.98]], "O_at_the_top": {"height_A": -1.56, "neighbours_A": {"Cu": [1.87, 1.92, 2.1, 2.19, 2.3, 2.35]}, "next_atom_beyond_those_A": 2.8, "Voronoi_volume_A3": 9.6, "Bader_charge_e": -1.09}, "top_over_its_two_ends_eV": {"r²SCAN": [0.19, 0.04]}, "top_over_the_lowest_form_eV": {"r²SCAN": 0.73}}, {"hop": 3, "between_forms": ["D", "E"], "atoms_that_move_A": [["O", 2.79], ["Cu", 1.42], ["Cu", 1.17], ["O", 1.0], ["O", 0.91], ["O", 0.84], ["O", 0.83], ["O", 0.82], ["O", 0.82]], "O_at_the_top": {"height_A": -1.91, "neighbours_A": {"Cu": [1.89, 1.92, 1.96, 2.01, 2.12, 2.18]}, "next_atom_beyond_those_A": 2.89, "Voronoi_volume_A3": 8.2, "Bader_charge_e": -1.14}, "top_over_its_two_ends_eV": {"r²SCAN": [0.35, 0.12]}, "top_over_the_lowest_form_eV": {"r²SCAN": 1.03}}, {"hop": 4, "between_forms": ["E", "B"], "atoms_that_move_A": [["O", 1.55], ["Cu", 0.97]], "O_at_the_top": {"height_A": -2.05, "neighbours_A": {"Cu": [1.81, 1.96, 2.0, 2.24, 2.3, 2.32]}, "next_atom_beyond_those_A": 2.69, "Voronoi_volume_A3": 8.9, "Bader_charge_e": -1.09}, "top_over_its_two_ends_eV": {"r²SCAN": [0.12, 0.57]}, "top_over_the_lowest_form_eV": {"r²SCAN": 1.04}}, {"hop": 5, "between_forms": ["C", "E"], "atoms_that_move_A": [["O", 1.75], ["Cu", 1.28], ["Cu", 1.16], ["O", 1.04], ["O", 0.95], ["O", 0.94], ["O", 0.94], ["O", 0.85], ["O", 0.82]], "O_at_the_top": {"height_A": -1.94, "neighbours_A": {"Cu": [1.89, 1.9, 1.96, 2.03, 2.08, 2.18]}, "next_atom_beyond_those_A": 2.9, "Voronoi_volume_A3": 8.1, "Bader_charge_e": -1.15}, "top_over_its_two_ends_eV": {"r²SCAN": [0.55, 0.17]}, "top_over_the_lowest_form_eV": {"r²SCAN": 1.09}}], "lowest_route_along_[-101]": {"hops_in_a_repeat": 5, "repeat_A": {"[-101]": 5.06, "[1-21]": 0.0}, "highest_hop": 4, "migration_barrier_eV": {"r²SCAN": 1.04, "PBEsol": 1.13, "RPBE": 0.89}}, "lowest_route_along_[1-21]": {"hops_in_a_repeat": 3, "repeat_A": {"[-101]": 2.53, "[1-21]": 4.38}, "highest_hop": 5, "migration_barrier_eV": {"r²SCAN": 1.09, "PBEsol": 1.17, "RPBE": 0.89}}}], "result": {"in the perfect crystal": {"carried_in_r²SCAN_by": "O as an interstitial", "activation_energy_eV": {"r²SCAN": 0.59, "PBEsol": 0.57, "RPBE": 0.47}}, "along [-101]": {"carried_in_r²SCAN_by": "O as an interstitial", "activation_energy_eV": {"r²SCAN": 1.04, "PBEsol": 1.13, "RPBE": 0.89}}, "along [1-21]": {"carried_in_r²SCAN_by": "O as an interstitial", "activation_energy_eV": {"r²SCAN": 1.09, "PBEsol": 1.17, "RPBE": 0.89}}, "segregation_energy_eV_negative_if_bound": {"r²SCAN": -1.2, "PBEsol": -1.29, "RPBE": -1.03}, "easiest_top_over_the_lowest_state_in_the_perfect_crystal_eV": {"r²SCAN": -0.16, "PBEsol": -0.16, "RPBE": -0.14}, "easiest_direction_less_the_perfect_crystal_eV": {"r²SCAN": 0.44, "PBEsol": 0.56, "RPBE": 0.42}, "agreement": "The methods agree on the sign. In r²SCAN, PBEsol and RPBE the activation energy is higher along the interface. They span 0.14 eV, or 25% of the largest.", "with_the_segregation_energy_counted": {"about": "That difference plus the segregation energy is the change in the activation energy of the flux of O, while it's dilute and in equilibrium with the perfect crystal. A strongly bound one soon fills its sites, and then gains less.", "easiest_direction_less_the_perfect_crystal_eV": {"r²SCAN": -0.75, "PBEsol": -0.73, "RPBE": -0.61}, "agreement": "The methods agree on the sign. In r²SCAN, PBEsol and RPBE that flux has a lower activation energy along the interface. They span 0.14 eV, or 19% of the largest."}, "log10_rates": {"about": "The common logarithm of (kT/h) exp(−E/kT), per second, with that activation energy as E. The prefactor is assumed, and entropies and correlation are left out, so it may be off by a few powers of ten.", "at_100_C": {"easiest direction": {"r²SCAN": -1.2, "PBEsol": -2.4, "RPBE": 0.9, "spread": 3.3}, "perfect crystal": {"r²SCAN": 4.9, "PBEsol": 5.2, "RPBE": 6.5, "spread": 1.6}}, "at_400_C": {"easiest direction": {"r²SCAN": 5.4, "PBEsol": 4.7, "RPBE": 6.5, "spread": 1.8}, "perfect crystal": {"r²SCAN": 8.7, "PBEsol": 8.9, "RPBE": 9.6, "spread": 0.9}}}}, "structures": {"of": "O as an interstitial, at the interface, relaxed in r²SCAN", "cell_A": [[7.585, 4.3792, 0.0], [-7.585, 4.3792, 0.0], [0.9284, 1.6236, 25.1475]], "interface_at_z_A": 12.57, "symbols": "Cu Cu Cu Cu Cu Cu Cu Cu Cu Cu Cu Cu Si Si Si O O O O O O Cu Cu Cu Cu Cu Cu Cu Cu Cu Cu Cu Cu Cu Cu Cu Cu Cu Cu Cu Cu Cu Cu Cu Cu Cu Cu Cu Cu Cu Cu Cu Cu Cu Cu Cu Cu Cu Cu Cu Cu Cu Cu Cu Cu Cu Cu Cu Cu Cu Cu Cu Cu Cu Cu Cu Cu Cu Cu Cu Cu Cu Cu Cu Cu Cu Cu Cu Cu Cu Cu Cu Cu O O O O O O Si Si Si O O O O O O Si Si Si O O O O O O Si Si Si O O O O O O Si Si Si O O O O O O Cu Cu Cu O", "lowest_form_A": [[5.28, -0.58, 23.81], [3.96, 1.52, 24.16], [1.36, 1.56, 24.25], [7.8, -0.66, 24.17], [6.41, 1.56, 24.25], [2.75, 3.8, 23.81], [1.43, 5.9, 24.16], [7.81, 3.8, 23.81], [5.28, 3.72, 24.17], [3.88, 5.94, 24.25], [2.75, 8.1, 24.17], [6.49, 5.9, 24.16], [4.91, 5.27, 21.64], [2.38, 0.89, 21.64], [7.44, 0.89, 21.64], [4.43, 3.96, 22.44], [1.9, 8.34, 22.44], [6.96, -0.42, 22.44], [2.57, 2.06, 22.78], [7.63, 2.06, 22.78], [5.1, 6.44, 22.78], [5.52, -2.97, 1.0], [4.25, -0.81, 0.99], [1.74, -0.8, 1.08], [0.49, 1.42, 1.02], [6.8, -0.8, 1.08], [2.99, 1.41, 1.0], [1.72, 3.57, 0.99], [0.46, 5.79, 1.0], [5.55, 1.42, 1.02], [4.27, 3.58, 1.07], [3.02, 5.8, 1.02], [6.78, 3.57, 0.99], [6.77, 5.05, 3.07], [5.5, -1.51, 3.08], [2.99, 7.25, 3.11], [1.72, 0.68, 3.09], [0.46, 2.87, 3.11], [4.24, 0.67, 3.07], [2.97, 2.86, 3.09], [1.71, 5.05, 3.08], [6.78, 0.68, 3.09], [5.52, 2.86, 3.11], [4.24, 5.06, 3.08], [0.44, 7.25, 3.09], [0.43, 8.72, 5.14], [6.75, -2.24, 5.14], [4.23, 6.52, 5.16], [2.96, -0.04, 5.16], [1.7, 2.14, 5.17], [5.49, -0.05, 5.14], [4.22, 2.14, 5.14], [2.96, 4.33, 5.15], [0.44, 4.34, 5.17], [6.76, 2.14, 5.17], [5.49, 4.34, 5.15], [1.69, 6.52, 5.14], [1.66, 7.99, 7.2], [0.41, 1.42, 7.2], [5.47, 5.8, 7.22], [4.21, -0.77, 7.22], [2.94, 1.42, 7.25], [6.73, -0.78, 7.21], [5.47, 1.41, 7.2], [4.2, 3.6, 7.19], [1.68, 3.61, 7.26], [0.41, 5.8, 7.25], [6.74, 3.61, 7.22], [2.93, 5.8, 7.19], [2.89, 7.27, 9.23], [1.62, 0.69, 9.26], [6.73, 5.08, 9.3], [5.46, -1.49, 9.31], [4.2, 0.7, 9.32], [0.37, 2.87, 9.27], [6.69, 0.66, 9.27], [5.44, 2.85, 9.23], [2.95, 2.88, 9.34], [1.68, 5.1, 9.34], [0.4, 7.27, 9.33], [4.15, 5.05, 9.22], [4.04, 6.55, 11.18], [2.84, -0.02, 11.22], [0.36, 8.72, 11.42], [6.7, -2.19, 11.57], [5.41, -0.05, 11.42], [1.61, 2.13, 11.24], [0.34, 4.33, 11.26], [6.68, 2.1, 11.23], [4.14, 2.12, 11.49], [2.86, 4.31, 11.43], [1.58, 6.54, 11.5], [5.38, 4.24, 11.17], [2.72, 4.22, 13.43], [7.66, 4.27, 13.37], [5.11, -0.22, 13.39], [4.58, 2.32, 13.48], [1.96, 6.72, 13.51], [7.19, -1.9, 13.64], [4.96, 1.03, 14.4], [2.43, 5.47, 14.42], [7.48, 5.48, 14.43], [3.77, 5.88, 15.24], [1.28, 1.33, 15.24], [6.35, 1.37, 15.16], [3.82, 0.68, 15.51], [1.28, 5.03, 15.49], [6.29, 5.07, 15.46], [4.92, 5.36, 16.25], [2.43, 0.93, 16.29], [7.47, 0.94, 16.25], [4.46, 3.98, 16.94], [2.02, 8.31, 17.02], [7.03, -0.41, 16.99], [2.6, 2.13, 17.34], [7.65, 2.16, 17.29], [5.13, 6.52, 17.35], [3.53, 3.25, 18.05], [1.0, 7.62, 18.06], [6.06, -1.13, 18.07], [2.56, 4.34, 18.74], [7.62, 4.36, 18.71], [5.09, -0.02, 18.73], [4.47, 2.53, 19.14], [1.88, 6.87, 19.19], [6.98, -1.86, 19.17], [4.93, 1.14, 19.84], [2.39, 5.5, 19.86], [7.45, 5.51, 19.85], [3.82, 5.76, 20.56], [1.29, 1.38, 20.55], [6.36, 1.39, 20.55], [3.81, 0.67, 20.91], [1.29, 5.01, 20.94], [6.34, 5.03, 20.91], [6.11, 3.28, 13.32], [3.5, 7.69, 13.32], [1.17, 3.31, 13.36], [5.17, -3.11, 12.34]], "top_of_the_easiest_route_A": [[5.28, -0.58, 23.81], [3.96, 1.52, 24.16], [1.36, 1.56, 24.25], [7.8, -0.66, 24.17], [6.41, 1.56, 24.25], [2.75, 3.8, 23.81], [1.43, 5.9, 24.16], [7.81, 3.8, 23.81], [5.28, 3.72, 24.17], [3.88, 5.94, 24.25], [2.75, 8.1, 24.17], [6.49, 5.9, 24.16], [4.91, 5.27, 21.64], [2.38, 0.89, 21.64], [7.44, 0.89, 21.64], [4.43, 3.96, 22.44], [1.9, 8.34, 22.44], [6.96, -0.42, 22.44], [2.57, 2.06, 22.78], [7.63, 2.06, 22.78], [5.1, 6.44, 22.78], [5.51, -2.94, 0.99], [4.25, -0.78, 0.99], [1.74, -0.78, 1.07], [0.49, 1.45, 1.01], [6.8, -0.78, 1.07], [2.99, 1.43, 1.0], [1.72, 3.59, 0.99], [0.46, 5.81, 1.0], [5.55, 1.45, 1.01], [4.26, 3.6, 1.07], [3.02, 5.83, 1.01], [6.77, 3.6, 0.99], [6.76, 5.11, 3.06], [5.5, -1.46, 3.08], [2.98, 7.3, 3.09], [1.72, 0.73, 3.07], [0.46, 2.91, 3.1], [4.24, 0.73, 3.06], [2.96, 2.92, 3.08], [1.71, 5.1, 3.06], [6.77, 0.73, 3.07], [5.51, 2.92, 3.09], [4.24, 5.11, 3.07], [0.43, 7.3, 3.07], [0.42, 8.79, 5.11], [6.74, -2.17, 5.14], [4.22, 6.6, 5.14], [2.96, 0.04, 5.13], [1.69, 2.21, 5.16], [5.49, 0.03, 5.13], [4.22, 2.22, 5.14], [2.94, 4.4, 5.13], [0.43, 4.4, 5.14], [6.75, 2.21, 5.13], [5.46, 4.42, 5.13], [1.68, 6.6, 5.11], [1.66, 8.1, 7.15], [0.39, 1.52, 7.19], [5.44, 5.9, 7.23], [4.22, -0.66, 7.19], [2.95, 1.52, 7.23], [6.72, -0.69, 7.2], [5.46, 1.51, 7.19], [4.18, 3.71, 7.19], [1.67, 3.7, 7.23], [0.4, 5.88, 7.19], [6.69, 3.73, 7.15], [2.92, 5.89, 7.17], [2.99, 7.41, 9.13], [1.64, 0.84, 9.22], [6.71, 5.22, 9.29], [5.46, -1.39, 9.34], [4.19, 0.84, 9.34], [0.37, 2.99, 9.26], [6.68, 0.76, 9.24], [5.4, 2.99, 9.22], [2.93, 3.02, 9.35], [1.65, 5.18, 9.3], [0.27, 7.42, 9.12], [4.14, 5.17, 9.25], [4.14, 6.59, 11.27], [2.87, 0.06, 11.26], [0.28, 8.85, 11.36], [6.68, -2.13, 11.52], [5.4, 0.03, 11.43], [1.62, 2.21, 11.23], [0.32, 4.44, 11.25], [6.63, 2.2, 11.18], [4.14, 2.24, 11.53], [2.86, 4.43, 11.46], [1.57, 6.66, 12.28], [5.36, 4.44, 11.21], [2.55, 4.29, 13.44], [7.69, 4.18, 13.36], [5.15, -0.17, 13.41], [4.57, 2.38, 13.61], [2.05, 6.81, 14.07], [7.09, -2.05, 13.59], [5.04, 1.06, 14.45], [2.5, 5.36, 14.65], [7.57, 5.41, 14.43], [3.98, 5.57, 15.24], [1.43, 1.33, 15.1], [6.5, 1.32, 15.13], [3.95, 0.67, 15.59], [1.4, 4.9, 15.74], [6.52, 5.0, 15.6], [5.1, 5.23, 16.35], [2.5, 0.95, 16.26], [7.53, 0.92, 16.32], [4.65, 3.88, 17.1], [2.01, 8.37, 17.01], [6.98, -0.4, 17.05], [2.61, 2.19, 17.29], [7.66, 2.18, 17.31], [5.18, 6.47, 17.38], [3.55, 3.23, 18.09], [1.01, 7.65, 18.06], [6.04, -1.15, 18.12], [2.59, 4.38, 18.71], [7.62, 4.38, 18.72], [5.04, -0.07, 18.76], [4.37, 2.47, 19.24], [1.91, 6.9, 19.17], [6.98, -1.84, 19.22], [4.9, 1.09, 19.89], [2.4, 5.52, 19.85], [7.45, 5.51, 19.87], [3.83, 5.77, 20.55], [1.31, 1.38, 20.54], [6.35, 1.37, 20.54], [3.83, 0.6, 20.98], [1.28, 5.03, 20.91], [6.35, 5.02, 20.93], [6.09, 3.32, 13.28], [3.57, 7.68, 13.47], [0.99, 3.35, 13.34], [1.59, -1.64, 10.53]]}, "notes_on_the_results": {"doubts": ["For O as an interstitial, at the interface: its highest hop along [1-21] moves 9 atoms at once, by 9.7 Å in all, in a cell only 8.8 Å wide, so its barrier may depend on that width."]}, "run_times": ["search for forms and paths on the learned potential PET-MAD, 18 runs (108 to 139 atoms): 2 to 1,486 s each on 8 vCPUs (AMD EPYC, Intel Xeon).", "search for forms and paths on the learned potential PET-MAD (139 atoms): 1,491 s on 16 vCPUs (Intel Xeon).", "force constants on the learned potential PET-MAD, from which DFT's optimiser starts, 13 runs (138 to 139 atoms): 37 to 134 s each on 8 vCPUs (AMD EPYC, Intel Xeon).", "r²SCAN relaxations of forms, paths and saddles in the DFT code, 17 runs (138 to 139 atoms): 15 to 124 s each on one H100.", "r²SCAN single point, with a search for lower electronic states, in the DFT code, 16 runs (108 to 139 atoms): 37 to 64 s each on one H100.", "r²SCAN single point, with a search for lower electronic states, in the DFT code, 2 runs (108 to 138 atoms): 441 to 637 s each on 16 vCPUs (AMD EPYC).", "PBEsol stresses of the perfect crystal, for its lattice, in the DFT code (1 atoms): 4 s on 16 vCPUs (AMD EPYC).", "PBEsol single point, with a search for lower electronic states, in the DFT code, 9 runs (108 to 139 atoms): 23 to 37 s each on one H100.", "RPBE stresses of the perfect crystal, for its lattice, in the DFT code (1 atoms): 5 s on 16 vCPUs (AMD EPYC).", "RPBE single point, with a search for lower electronic states, in the DFT code, 9 runs (108 to 139 atoms): 26 to 42 s each on one H100.", "r²SCAN relaxations of forms, paths and saddles in the DFT code, 5 runs (108 to 139 atoms): 211 to 2,314 s each on 8 vCPUs (AMD EPYC, AMD EPYC 9755, Intel Xeon).", "r²SCAN single point, with a search for lower electronic states, in the DFT code (138 atoms): 46 s on one H200.", "PBEsol single point, with a search for lower electronic states, in the DFT code (138 atoms): 27 s on one H200.", "RPBE single point, with a search for lower electronic states, in the DFT code (138 atoms): 26 s on one H200.", "PBEsol single point, with a search for lower electronic states, in the DFT code (108 atoms): 281 s on 16 vCPUs (AMD EPYC).", "RPBE single point, with a search for lower electronic states, in the DFT code (108 atoms): 298 s on 16 vCPUs (AMD EPYC)."]}